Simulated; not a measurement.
{"title": "Ordered monolayers of R–PO(OH)₂ (R = pentafluorophenyl) on bare Ta(110)", "method": "Plane-wave PAW DFT in VASP 6.6.1, at 0 K with no vibrations. rev-vdW-DF2 relaxed the structures, and r²SCAN+rVV10, optB88-vdW and BEEF-vdW are single points on those. The three vdW-DFs use VASP's recommended PAW datasets at 500 eV, and r²SCAN+rVV10 harder ones at 600 eV. The single points have real-space projectors, a dipole correction and on a metal a finer mesh of k-points than the relaxations. Smearing is Gaussian, of 0.15 eV on a metal and otherwise 0.03, and energies are extrapolated to none. At each density, rigid molecules with extended chains were packed from random starts, the learned potential PET-MAD-S with D3 relaxed and varied the best of those, and DFT relaxed the lowest few. The free molecule is the lowest of up to four conformers, with its chain extended. A second search on the potential began from the lowest arrangements of the heads and their protons that it had found with ethyl tails. Where a layer seemed to lie too high it had a further start, which was built from a like layer with another tail or on a like face, or came from a longer search on the potential. A further search started with a ring lying flat on the face, and kept only layers whose every molecule is bound to it.", "known_errors": "This kind of calculation missed our marks against measured monolayers, each of which was compared at its measured density, or else at the one with the lowest energy per molecule. For 33 layers the change of work function was off by 0.5 to 0.6 eV (69 to 87%, by the functional), mostly too negative, which is about as poor as guessing one value. Only 8 of those were measured from a clean face, and there rev-vdW-DF2 was off by 0.4 eV (56%). The tilts of 22 were off by 23° (109%), mostly too large. The thicknesses of 13 were off by 18%, and the densities of 18 by 19%, both mostly too small. The energies are unchecked. A second, harder search of 55 random layers found a packing over 0.1 eV lower for 3 of them, by up to 0.3 eV (16%). It moved their changes of work function, which depend strongly on the packing, by about 0.14 eV (12%) on average, and by up to 1.6 eV. Finer k-points moved 16 layers' energies by at most 0.02 eV (0.3% on average). The layer is a perfect crystal with at most three molecules in its cell, on a flat face. So small a cell can space the heads unevenly, which overstates a layer's crowding. A real layer has disordered chains, domains and pinholes, and may rebuild the face, as thiolates do on Cu, Ag and Au by binding adatoms. The search started from the stated form of the head, with acidic protons free to move, so another form may be lower. No barrier to forming the layer, or to its falling apart, was calculated. The energies leave out the entropy that a gas loses on binding, and any solvent, so they don't by themselves say which density forms. ", "face": {"name": "bare Ta(110)", "made": "The slab was cut from the bulk crystal, with 4 atomic layers. The lowest 2 are held at the bulk's places. It keeps the lattice constants of r²SCAN+rVV10, and was relaxed again in each layer's own cell."}, "molecule": {"formula": "C₆H₂F₅O₃P", "smiles": "OP(=O)(O)c1c(F)c(F)c(F)c(F)c1F", "R": "pentafluorophenyl"}, "equation": "R–PO(OH)₂ → RPO₃H* + ½ H₂", "notation": "* marks what is on the face, and a negative energy is downhill from the clean face and the gas. A tilt is from the face's normal, and the thickness runs from the clean face's highest atom to each molecule's highest, both other than H, and is averaged over the cell's molecules. The change of work function is that of the vacuum level over the face, against that under the slab.", "layers": [{"molecules_per_nm²": 4.35, "area_per_molecule_Å²": 23.0, "molecules_in_the_cell": 2, "k_points": "4×9", "energy_of_the_equation_per_molecule_eV": {"rev-vdW-DF2": -3.33, "r²SCAN+rVV10": -3.67, "optB88-vdW": -3.69, "BEEF-vdW": -2.88}, "energy_per_area_in_rev-vdW-DF2_eV_per_nm²": -14.5, "change_of_work_function_eV": {"rev-vdW-DF2": -1.09, "r²SCAN+rVV10": -1.4, "optB88-vdW": -1.02, "BEEF-vdW": -0.97}, "work_function_of_the_clean_slab_eV": {"rev-vdW-DF2": 4.98, "r²SCAN+rVV10": 5.0, "optB88-vdW": 4.99, "BEEF-vdW": 5.0}, "tilt_of_each_tail_degrees": [6, 4], "thickness_Å": 8.8, "each_molecule's_bonds_to_the_face_Å": ["O–Ta 2.13, O–Ta 2.23, O–Ta 2.66", "O–Ta 2.13, O–Ta 2.22, O–Ta 2.65"], "packings_relaxed_with_the_potential": 234, "DFT's_other_packings_above_it_eV_per_molecule": [0.04, 0.17]}, {"molecules_per_nm²": 3.72, "area_per_molecule_Å²": 26.8, "molecules_in_the_cell": 2, "k_points": "4×9", "energy_of_the_equation_per_molecule_eV": {"rev-vdW-DF2": -3.3, "r²SCAN+rVV10": -3.6, "optB88-vdW": -3.64, "BEEF-vdW": -2.95}, "energy_per_area_in_rev-vdW-DF2_eV_per_nm²": -12.3, "change_of_work_function_eV": {"rev-vdW-DF2": -0.99, "r²SCAN+rVV10": -1.26, "optB88-vdW": -0.94, "BEEF-vdW": -0.88}, "work_function_of_the_clean_slab_eV": {"rev-vdW-DF2": 4.98, "r²SCAN+rVV10": 5.0, "optB88-vdW": 4.98, "BEEF-vdW": 5.0}, "tilt_of_each_tail_degrees": [36, 7], "thickness_Å": 8.5, "each_molecule's_bonds_to_the_face_Å": ["O–Ta 2.11, O–Ta 2.17", "O–Ta 2.11, O–Ta 2.20, O–Ta 2.69"], "packings_relaxed_with_the_potential": 234, "DFT's_other_packings_above_it_eV_per_molecule": [0.02, 0.13]}, {"molecules_per_nm²": 3.26, "area_per_molecule_Å²": 30.7, "molecules_in_the_cell": 2, "k_points": "4×7", "energy_of_the_equation_per_molecule_eV": {"rev-vdW-DF2": -3.59, "r²SCAN+rVV10": -4.04, "optB88-vdW": -3.86, "BEEF-vdW": -3.11}, "energy_per_area_in_rev-vdW-DF2_eV_per_nm²": -11.7, "change_of_work_function_eV": {"rev-vdW-DF2": -1.17, "r²SCAN+rVV10": -1.44, "optB88-vdW": -1.11, "BEEF-vdW": -1.07}, "work_function_of_the_clean_slab_eV": {"rev-vdW-DF2": 4.96, "r²SCAN+rVV10": 4.98, "optB88-vdW": 4.97, "BEEF-vdW": 4.99}, "tilt_of_each_tail_degrees": [32, 37], "thickness_Å": 7.5, "each_molecule's_bonds_to_the_face_Å": ["O–Ta 2.22, O–Ta 2.25, O–Ta 2.29, O–Ta 2.34", "O–Ta 2.25, O–Ta 2.27, O–Ta 2.27, O–Ta 2.28"], "packings_relaxed_with_the_potential": 240, "doubts": ["Some of these results are doubtful; see the notes after them."], "notes_on_the_results": {"doubts": ["Another packing fell 1.03 eV a molecule lower in rev-vdW-DF2, as its C–F bond parted, so this layer may not last."]}}], "between_the_densities": {"molecules_per_nm²_with_the_lowest_energy_per_molecule": {"rev-vdW-DF2": 3.26, "r²SCAN+rVV10": 3.26, "optB88-vdW": 3.26, "BEEF-vdW": 3.26}, "one_density_is_within_0.05_eV_of_the_lowest_in_every_method": true, "energy_of_each_added_molecule_eV": {"from 3.26 to 3.72 per nm²": {"rev-vdW-DF2": -1.2, "r²SCAN+rVV10": -0.5, "optB88-vdW": -2.1, "BEEF-vdW": -1.8}, "from 3.72 to 4.35 per nm²": {"rev-vdW-DF2": -3.5, "r²SCAN+rVV10": -4.1, "optB88-vdW": -4.0, "BEEF-vdW": -2.4}}, "note": "An added molecule's energy is a small difference between two layers, which magnifies their errors several times."}, "structure_of_one_layer": {"molecules_per_nm²": 3.72, "cell_Å": [[8.557, 8.068, 0.0], [-3.803, 2.689, 0.0], [0.0, 0.0, 36.0]], "atoms_Å": ["Ta 0.95 1.34 1.00 held", "Ta 1.90 2.69 3.33 held", "Ta 2.86 4.05 5.65", "Ta 3.76 5.37 8.08", "Ta 0.00 4.03 1.00 held", "Ta 0.95 5.38 3.33 held", "Ta 1.91 6.74 5.65", "Ta 2.86 8.09 8.15", "Ta 2.85 4.03 1.00 held", "Ta 3.80 5.38 3.33 held", "Ta 4.74 6.71 5.66", "Ta 5.70 8.05 7.78", "Ta 1.90 6.72 1.00 held", "Ta 2.85 8.07 3.33 held", "Ta 3.80 9.41 5.65", "Ta -0.00 -0.02 7.92", "Ta 4.75 6.72 1.00 held", "Ta 5.70 8.07 3.33 held", "Ta -1.89 1.35 5.63", "Ta -0.92 2.68 8.02", "Ta 3.80 9.41 1.00 held", "Ta 0.00 0.00 3.33 held", "Ta 0.95 1.34 5.68", "Ta 1.91 2.70 8.10", "Ta -1.90 1.34 1.00 held", "Ta -0.95 2.69 3.33 held", "Ta -0.01 4.02 5.63", "Ta 0.96 5.36 7.74", "O 0.03 7.90 10.24", "P 1.36 7.60 10.97", "O 2.61 8.12 10.24", "O 1.49 6.07 11.29", "C 1.19 8.48 12.54", "C 0.93 7.88 13.78", "F 0.97 6.53 13.93", "C 0.61 8.63 14.91", "F 0.38 8.02 16.09", "C 0.51 10.01 14.82", "F 0.16 10.74 15.89", "C 0.77 10.65 13.60", "F 0.66 11.99 13.52", "C 1.13 9.89 12.50", "F 1.42 10.54 11.35", "H 2.34 5.65 10.94", "O 1.91 2.44 10.20", "P 1.76 1.03 10.78", "O 2.71 -0.02 10.21", "O 0.28 0.45 10.55", "C 2.00 1.15 12.56", "C 2.28 0.02 13.34", "F 2.42 -1.19 12.75", "C 2.44 0.07 14.72", "F 2.71 -1.06 15.41", "C 2.31 1.29 15.38", "F 2.45 1.35 16.71", "C 2.03 2.44 14.65", "F 1.88 3.62 15.28", "C 1.88 2.36 13.27", "F 1.58 3.52 12.63", "H -0.42 1.18 10.62"]}, "run_times": ["rev-vdW-DF2 relaxation of a molecule in VASP, with the learned potential PET-MAD-S choosing the steps, 3 runs (17 atoms): 539 to 805 s each on 32 vCPUs (AMD EPYC).", "single points of a molecule in VASP, in rev-vdW-DF2, optB88-vdW, BEEF-vdW (17 atoms): 425 s on 32 vCPUs (AMD EPYC).", "single points of a molecule in VASP, in r²SCAN+rVV10 (17 atoms): 292 s on 32 vCPUs (AMD EPYC).", "rev-vdW-DF2 relaxation of a molecule in VASP, with the learned potential PET-MAD-S choosing the steps (2 atoms): 160 s on 8 vCPUs (AMD EPYC).", "single points of a molecule in VASP, in rev-vdW-DF2, optB88-vdW, BEEF-vdW (2 atoms): 206 s on 8 vCPUs (AMD EPYC).", "single points of a molecule in VASP, in r²SCAN+rVV10 (2 atoms): 183 s on 8 vCPUs (AMD EPYC).", "search over packings with the learned potential PET-MAD-S and D3, 21 runs (48 to 64 atoms): 190 to 577 s each on 32 vCPUs (AMD EPYC, Intel Xeon).", "rev-vdW-DF2 relaxation in VASP, with the learned potential PET-MAD-S choosing the steps, 12 runs (56 to 64 atoms): 1,344 to 4,394 s each on 32 vCPUs (AMD EPYC, Intel Xeon).", "rev-vdW-DF2 relaxation in VASP, with the learned potential PET-MAD-S choosing the steps, 13 runs (24 to 32 atoms): 697 to 2,548 s each on 16 vCPUs (AMD EPYC, Intel Xeon).", "single points in VASP, in rev-vdW-DF2, optB88-vdW, BEEF-vdW, 5 runs (56 to 64 atoms): 1,672 to 4,136 s each on 32 vCPUs (AMD EPYC, Intel Xeon).", "single points in VASP, in rev-vdW-DF2, optB88-vdW, BEEF-vdW, 5 runs (24 to 32 atoms): 2,558 to 3,820 s each on 16 vCPUs (AMD EPYC, Intel Xeon).", "single points in VASP, in r²SCAN+rVV10, 6 runs (24 to 64 atoms): 3,412 to 6,598 s each on 32 vCPUs (AMD EPYC, Intel Xeon).", "single points in VASP, in rev-vdW-DF2, with spin, 3 runs (56 to 64 atoms): 745 to 1,865 s each on 32 vCPUs (Intel Xeon)."]}